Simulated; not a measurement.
{"property": "local vibrational modes of a defect", "host": "wurtzite AlN", "formula": "AlN", "defect": "N on a site of Al", "symbol": "N_Al", "charge": "+2", "space_group_of_the_host": "P6_3mc", "series": ["Local modes of an atom on a site of Al in wurtzite AlN", "Local modes of N_Al in wurtzite AlN, by charge", "Local modes of N_Al(+2) across hosts"], "method": "Every value is calculated by DFT, and not measured, in the plane-wave PAW program VASP 6.6.1, and is in the meta-GGA r²SCAN unless it's under another method's name. The cell has 72 sites, on the lattice of r²SCAN in our DFT code, with one mean-value k-point, a cutoff of 500 eV and the PAW files Al and N_GW_new. Its charge has a uniform background, and its forces no correction for that. Each run began with a rough one in PBEsol, from neutral atoms, whose mismatch in charge can set off a BRMIX warning there. The form and spin that it starts from were the lowest at this charge in HSE06, in a search of many sites, shapes and spins in our DFT code, in which this charge is stable for some Fermi levels. That leaves out states whose carrier spreads into the host's bands. Such a search misses a lower form in about 4% of cases. r²SCAN relaxed that start, and moved the light atom (N#1) by ±0.02 Å along three axes. The other force constants began as the perfect supercell's in r²SCAN, with guessed springs for new bonds. Those that a local mode needs were then calculated, by further moves along it, until at least 95% of it lay along calculated moves. That analysis is by our own code. To compare methods, the screened hybrid HSE06 and the GGAs PBEsol and RPBE were each set to relax the defect in that cell, and to move one light atom there along its stiffest axis. All keep that one lattice. Each method's own would change its values. There is no dispersion term, spin–orbit coupling, temperature or zero-point expansion of the lattice.", "lab_check": "For modes of heavier atoms, r²SCAN passed a check against 45 measured lines in semiconductors, with none in an oxide. It found no mode for one. Its harmonic values of the rest were 2.0% off on average and 9% at worst, and its changes between defects in one host were 8% off, with the right sign in 269 of the 270 that were over 3%. HSE06 was about 2% off, and PBEsol and RPBE 3 to 4% too low. Over both H and heavier atoms, 45 isotope shifts were 4.6% off. Most of the measured lines were read in abstracts, reviews and tables, and no mode in a gap of the host's bands was among them.", "known_error": "In 95 defects in oxides, nitrides and other crystals with wide gaps, a cell of about twice this size changed local modes by 0.5% on average and 2.6% at most, but for one that relaxed otherwise. A 2×2×2 k-mesh changed those of about 120 defects by 0.2% on average and 3% at most. Harder PAW files at 950 eV changed 115 defects' modes by 0.5% on average and 7% at most. Moving every atom changed three defects' by at most 0.2%. A mode near a band's edge can count as local in one cell and not in another, and one can be missed if it's weakly localised, above all in a gap, or if it lies mostly on a displaced neighbour. Under 1,000 cm⁻¹ HSE06's values, which come from its forces, are now and then rough. ", "definitions": "A local mode here lies outside the perfect crystal's phonon bands (over 1% above their top, or in a gap and 2.5% clear of them), and has at least 30% of its kinetic energy on the light atoms and their neighbours. The defect's other atoms may have modes of their own, which are given apart, and only where they were calculated and lie over 2% above the bands. The point group is that of the atoms within about 3 Å of the defect, to 0.05 Å. Modes that it makes degenerate are given as one, at their mean, since the cell's shape and its k-points can split them, and can lower the point group too. Wavenumbers are harmonic unless they're called anharmonic, and are for each element's commonest isotope. Whether a mode shows in infrared absorption or Raman scattering isn't calculated. A light atom's force constants and own wavenumbers are with every other atom held, along its three principal axes, and aren't lines of a spectrum. Its quartiles are those of the wavenumbers among which its kinetic energy along that axis is shared once all atoms move. Inside the host's bands these are rough, since they rest mostly on the perfect crystal's force constants, and are no sharp lines. A small v is a vacancy.", "structure_in_r²SCAN": {"shape": "One N lies on a 4-fold site of Al, with 4 N at 1.57 Å.", "point_group": "C3v", "atoms_Å": {"N#1": "0.000 0.000 0.000", "N#2": "0.002 1.484 -0.514", "N#3": "-1.286 -0.744 -0.515", "N#4": "1.285 -0.747 -0.514", "N#5": "0.000 0.000 1.573"}, "largest_force_left_eV/Å": 0.005}, "electrons_in_r²SCAN": {"net_spin_μB": 0, "least_gap_within_one_spin_at_the_k_point_eV": 3.46, "energies_of_other_net_spins_above_it_unrelaxed_eV": {"2 μB": 3.59}}, "top_of_the_host's_phonon_bands_in_r²SCAN": "898 cm⁻¹, from the force constants of a perfect cell of 160 sites. Those lack the long-range field of the longest longitudinal optical waves, which may lie higher, or in a gap. Without that field a gap among the optical bands can also close, and a mode in it then isn't listed.", "local_modes": "In r²SCAN none was found about N#1, whose motion is shared among the host's own modes, or only weakly localised.", "light_atoms_in_r²SCAN": [{"atom": "N#1", "neighbours_Å": {"N#2": 1.57, "N#3": 1.572, "N#4": 1.573, "N#5": 1.573}, "principal_axes": [{"axis": "-0.01 0.00 1.00", "force_constant_eV/Å²": 21.2, "own_wavenumber_cm⁻¹": 641, "quartiles_cm⁻¹": [450, 550, 790]}, {"axis": "0.82 -0.58 0.00", "force_constant_eV/Å²": 20.0, "own_wavenumber_cm⁻¹": 623, "quartiles_cm⁻¹": [430, 470, 790]}, {"axis": "-0.58 -0.82 0.00", "force_constant_eV/Å²": 19.9, "own_wavenumber_cm⁻¹": 622, "quartiles_cm⁻¹": [420, 490, 790]}]}], "own_wavenumber_of_N#1_along_its_stiffest_axis": {"by_method_cm⁻¹": {"r²SCAN": 641, "HSE06": 717, "PBEsol": 648, "RPBE": 628}, "methods'_range_as_%_of_their_mean": 13.4}, "bonds_by_method_Å": {"mean from N#1 to N#2, N#3, N#4 and N#5": {"r²SCAN": 1.572, "HSE06": 1.545, "PBEsol": 1.548, "RPBE": 1.567}}, "host_crystal": {"primitive_cell_Å": ["3.1071 0.0000 0.0000", "-1.5536 2.6908 0.0000", "0.0000 0.0000 4.9789"], "supercell_matrices": {"72 sites": [[-3, -1, -1], [3, 1, -1], [0, -3, 1]]}}, "run_times": ["r²SCAN relaxation, force constants and local modes, in VASP, in the small cell (72 atoms): 5,245 s on 16 vCPUs (AMD EPYC).", "HSE06 relaxation and displacements, in VASP, in the small cell (72 atoms): 547 s on 16 vCPUs (AMD EPYC).", "PBEsol relaxation and displacements, in VASP, in the small cell (72 atoms): 113 s on 16 vCPUs (AMD EPYC).", "RPBE relaxation and displacements, in VASP, in the small cell (72 atoms): 171 s on 16 vCPUs (AMD EPYC).", "r²SCAN single point at another spin, in VASP, in the small cell (72 atoms): 82 s on 16 vCPUs (AMD EPYC)."]}